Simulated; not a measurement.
{"formula": "V2Ni9Ag", "space_group": "P4/mmm", "property": "orbital make-up of the electronic states", "method": {"name": "r²SCAN, with Löwdin's projections of the states", "program": "our DFT code", "known_error": "In our tests on 61 crystals, our DFT code and VASP agreed within 0.05 eV on a centre and 1 point on a share nine times in ten, but another choice of orbitals often changes a share by 10 to 60% of itself, and typically moves a centre by 0.1 eV, or by 0.3 for an early metal's d and 0.7 for a metal's p."}, "notes": ["Our DFT code projects the states on free atoms' orbitals, made orthogonal by Löwdin's method, and our own script averages over energy, so counts and shares are approximate.", "A shell's centre is the mean energy of the middle 80% of its filled states, over all its element's atoms, and its marks are the means around their 10% and 90% points. Its count includes its share of the bonds, so a formally empty shell has one too.", "Energies are from the Fermi level, and states are counted down to −12 eV, or −17 for V 3d. A shell may have gaps between its marks, so its centre is a mean and needn't be a level. Weight in a distant band can pull a mark far out, and the centre too.", "Densities of states are of both spins, and are converged to about 5%, except beside narrow peaks and in dips. Those at the Fermi level are averaged over about 0.1 eV, so beside a steep edge they take in its tail.", "The rest of the states lies in shells that aren't named, such as most elements' outer s, or in no orbital, as between the atoms. Most metals' empty p shells aren't projected on, so their neighbours' counts and shares take in part of that weight."], "structure": {"cell": {"a": 3.558, "c": 10.665}, "sites": [["V", "2g", 0, 0, 0.3314], ["Ni", "1c", 0.5, 0.5, 0], ["Ni", "2e", 0, 0.5, 0.5], ["Ni", "2h", 0.5, 0.5, 0.3404], ["Ni", "4i", 0, 0.5, 0.1809], ["Ag", "1a", 0, 0, 0]], "relaxed_in": "r²SCAN", "starting_structure": "a guess, made by putting other elements into a known structure and scaling its cell"}, "values": {"filled_shells": {"V 3d": {"electrons_per_atom": 3.9, "centre_eV": -2.83, "lower_mark_eV": -4.8, "upper_mark_eV": -0.9}, "Ni 3d": {"electrons_per_atom": 8.8, "centre_eV": -2.07, "lower_mark_eV": -4.0, "upper_mark_eV": -0.6}, "Ag 4d": {"electrons_per_atom": 9.8, "centre_eV": -5.23, "lower_mark_eV": -6.1, "upper_mark_eV": -2.5}}, "states_at_the_fermi_level_per_eV_per_atom": 0.37, "mean_states_per_eV_per_atom_in_ranges_from_the_fermi_level": {"−1.5 to 0 eV": 1.75, "−0.3 to 0 eV": 0.99, "0 to 0.3 eV": 0.24, "0 to 1.5 eV": 1.02}, "shares_at_the_fermi_level_percent": {"Ni 3d": 72, "V 3d": 14, "Ag 4d": 3, "the rest": 11}, "states_at_the_fermi_level_per_eV_per_atom_of_its_element": {"V 3d": 0.3, "Ni 3d": 0.35, "Ag 4d": 0.14}}, "ground_state": {"method": "r²SCAN", "program": "our DFT code", "energy_above_hull_meV_per_atom": 77, "magnetic_order": "none"}, "notes_on_the_results": {"notes": ["Within 1.5 eV of the Fermi level the density of states, per eV and atom and averaged over about 0.1 eV, is highest (2.37) at the lower end of that range. Within 1.5 eV of the Fermi level it is lowest (0.23) at +0.20 eV."]}, "run_times": {"this_property": ["Our DFT code, r²SCAN single point with density of states (12 atoms, 400 k-points, 2,268-point k-mesh for the density of states): 25 s on 16 vCPUs (AMD EPYC)."]}}